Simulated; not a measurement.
{"formula": "Sr3InAlO6", "space_group": "R-3c", "property": "elastic stiffness", "method": {"name": "r²SCAN, from the stresses under strains of about 1% with the atoms relaxed, at 0 K", "program": "dft", "known_error": "In our tests of r²SCAN on semiconductors and insulators without moments, the bulk modulus was typically 6% from the measured one (167 crystals), and the shear modulus 4%, mostly too high (57)."}, "notes": ["The constants are the independent ones, in Voigt's notation, with x along a and y in the plane of a and b.", "The first three moduli are a polycrystal's, as Hill's means of Reuss's and Voigt's bounds, and they give the sound speeds and the Debye temperature. The hydrostatic bulk modulus is a single crystal's, in the limit of zero pressure. The minimum conductivity is Cahill's estimate of what vibrations alone would carry in the same solid fully disordered, at high temperature, and isn't the crystal's.", "An elastically stable crystal can still have unstable vibrations.", "The remaining notes are on the crystal's structure and ground state.", "The gap in r²SCAN is typically 20 to 30% too narrow, by our tests."], "values": {"bulk_modulus_GPa": 123, "shear_modulus_GPa": 72.2, "young_modulus_GPa": 181, "poisson_ratio": 0.26, "elastically_stable": true, "elastic_constants_GPa": {"C11": 215, "C12": 77.7, "C13": 52.2, "C33": 328, "C44": 58.1, "C14": 5.5}, "density_g_per_cm3": 5.59, "hydrostatic_bulk_modulus_GPa": 122, "bulk_modulus_bounds_GPa": [122, 125], "shear_modulus_bounds_GPa": [69.1, 75.3], "universal_anisotropy_index": 0.47, "bulk_over_shear_modulus": 1.71, "young_moduli_along_x_y_z_GPa": [182, 182, 309], "linear_compressibilities_along_x_y_z_per_TPa": [3.05, 3.05, 2.08], "longitudinal_sound_speed_km_per_s": 6.27, "transverse_sound_speed_km_per_s": 3.59, "mean_sound_speed_km_per_s": 3.99, "debye_temperature_K": 499, "minimum_lattice_thermal_conductivity_W_per_m_K": 1.3}, "structure": {"cell": {"a": 9.662, "c": 11.027}, "sites": [["Sr", "18e", 0.364, 0, 0.25], ["In", "6a", 0, 0, 0.25], ["Al", "6b", 0, 0, 0], ["O", "36f", 0.0201, 0.1694, 0.3922]], "relaxed_in": "r²SCAN", "starting_structure": "a guess, made by putting other elements into another crystal's structure, and relaxing or resizing it with learned potentials"}, "ground_state": {"method": "r²SCAN", "program": "dft", "energy_above_hull_meV_per_atom": 9, "magnetic_order": "none"}, "run_times": {"this_property": ["r²SCAN relaxation in a fixed cell for the elastic constants, 4 runs (22 atoms, 80 k-points, 4 steps): 16 to 21 s each on 16 vCPUs (AMD EPYC), summing to 75 s."]}}